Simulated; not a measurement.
{"title": "O dissolved in HfB₂, between its sites and at its vacancies", "series": ["Light impurities in HfB₂, at B vacancies", "Light impurities in HfB₂, at Hf vacancies", "Light impurities in HfB₂, between the sites", "O in conducting borides, oxides and phosphides, at vacancies", "O in conducting borides, oxides and phosphides, between the sites"], "method": "Plane-wave PAW DFT in VASP 6.6.1, in a neutral periodic cell of the ideal crystal, of fixed size, with no spin–orbit coupling. The supercells have no spin, though PBEsol tested the guest's main structures for a moment. The learned potentials PET-OMat-S 1.0 and PET-MAD-S 1.6 proposed structures and shaped the optimiser's steps, and give none of the values. r²SCAN relaxed them with quicker settings: a coarse 2×2×2 k-mesh, a smearing of 0.2 eV, a cutoff of 400 eV, and softer PAW datasets, some with fewer semicore shells. Those also gave the guest's force constants, by central differences with the host held still. Its final energies are single points at 500 eV, with the recommended or harder datasets, on a 5×5×4 mesh in the coarse mesh's density (Harris's energy), extrapolated from a smearing of 0.1 eV to none. For those each structure was given any symmetry that it had within 0.1 Å, and stretched to those datasets' lattice, which was relaxed at 800 eV. r²SCAN+rVV10, PBEsol and RPBE gave single points at those structures on the coarse mesh, stretched to each one's own lattice (for r²SCAN+rVV10 only to first order, by the pressure), and take r²SCAN's correction for the mesh and its force constants. Each relaxed its own gases and elements.", "search": "Each potential relaxed the guest from starts all over the crystal and within 2.8 Å of each vacancy, and shook the lowest forms. Forms with a neighbour of another element in the vacancy, and the guest at that neighbour's site, were also sought. r²SCAN screened the unlike low ones by single points, and relaxed the likeliest. A lower form can be missed, and the guest meets no other defect or guest. Twenty random cases were searched again, harder and from another seed but with the same potentials. They gave no lower interstitial, and one trap that was 0.04 eV lower. ", "definitions": "A solution energy is that of putting one guest atom in the crystal, in the lowest form found, and is positive where that costs energy. It's static unless it has the zero-point energies, of the guest and the gas alone. At a vacancy the guest may take the empty site or lie beside it, and the removed atom joins its own pure element (α-rhombohedral B; hexagonal close-packed Hf), so those energies are lower in a crystal that is poor in that element, and the sites are not for one equilibrium. A binding energy is that gained when an interstitial guest meets a vacancy that is already there. A solubility is the guests per host atom in equilibrium with 1 bar of each named gas, for an ideal gas and guests that don't meet. Above about −2 it only says how far the guest's activity must fall for the solution to be dilute, and any compound that the guest forms with the host would cap it. Values at a temperature count the guest's own harmonic vibrations and its equivalent places, but not the host's vibrations, expansion, melting or changes of phase, which can be worth a decade or two. A relaxation volume is the defect's swelling of the crystal at a fixed shape: the rise in the cell's pressure times its volume, over the bulk modulus for an even scaling of the perfect crystal. A free crystal's can differ much where the crystal is anisotropic or its atoms shift under pressure, and a small one even in sign. The strain energy is roughly what the even swelling would release, and hasn't been taken off.", "known_errors": "We found no sound measurement for this sort of guest and host, so these values are unchecked. In tests, a still finer mesh moved solution and binding energies by up to 0.07 eV (6%) in eight cases, harder datasets at 600 eV by up to 0.04 eV (1%) in six, and a self-consistent density moved five solution energies by up to 0.03 eV (1%). Seventeen metals' vacancies were within 3% of a second program's. The fine mesh's own correction can be 0.6 eV (20 to 60%), so the other methods, which borrow it, aren't wholly independent. The cell's size wasn't tested. Relaxation volumes come from the coarse mesh, and were up to 12% off for five interstitials, and probably about 20% for copper's vacancy, though one doubtful test gave 50%.", "host": {"name": "HfB₂", "structure": "AlB₂ type", "space_group": "P6/mmm (191)", "r²SCAN lattice constants, Å": [3.136, 3.136, 3.481], "r²SCAN bulk modulus, under a uniform stretch with no relaxation, GPa": 262, "supercell": "192 sites, about 13 Å or more from their images", "formation energy, eV per atom": {"r²SCAN": -1.09, "r²SCAN+rVV10": -1.11, "PBEsol": -1.08, "RPBE": -0.98}, "r²SCAN mean Bader charges, e": {"Hf": 1.64, "B": -0.82}}, "forms": {"as an interstitial": {"solution energy, eV": {"from O₂ gas": {"static": {"r²SCAN": 1.86, "r²SCAN+rVV10": 1.77, "PBEsol": 1.85, "RPBE": 2.28}, "with zero-point energies": {"r²SCAN": 1.94, "r²SCAN+rVV10": 1.85, "PBEsol": 1.94, "RPBE": 2.37}}, "from H₂O, leaving H₂": {"static": {"r²SCAN": 4.34, "r²SCAN+rVV10": 4.26, "PBEsol": 4.49, "RPBE": 4.65}, "with zero-point energies": {"r²SCAN": 4.17, "r²SCAN+rVV10": 4.09, "PBEsol": 4.33, "RPBE": 4.49}}}, "agreement": "r²SCAN, r²SCAN+rVV10, PBEsol and RPBE put the static solution energy from O₂ gas from 1.77 to 2.28 eV, a spread of 27% of r²SCAN's value.", "log₁₀ of the solubility in this form": {"under O₂": {"100 °C": {"r²SCAN": -30.8, "r²SCAN+rVV10": -29.6, "PBEsol": -30.7, "RPBE": -36.5}, "400 °C": {"r²SCAN": -19.3, "r²SCAN+rVV10": -18.6, "PBEsol": -19.3, "RPBE": -22.5}, "800 °C": {"r²SCAN": -14.0, "r²SCAN+rVV10": -13.5, "PBEsol": -14.0, "RPBE": -16.0}}, "under H₂O and H₂": {"100 °C": {"r²SCAN": -59.1, "r²SCAN+rVV10": -57.9, "PBEsol": -61.1, "RPBE": -63.3}, "400 °C": {"r²SCAN": -33.8, "r²SCAN+rVV10": -33.2, "PBEsol": -35.0, "RPBE": -36.2}, "800 °C": {"r²SCAN": -22.0, "r²SCAN+rVV10": -21.6, "PBEsol": -22.7, "RPBE": -23.5}}}, "r²SCAN's lowest form": {"form": "The guest lies 1.28 Å from the nearest site, which is one of B.", "guest's nearest atoms' distances, Å": {"B": [1.43]}, "guest's Bader charge, e": -1.52, "guest's Bader volume, Å³": 7.8, "quanta of the guest's vibrations, meV": [88, 88, 92], "relaxation volume, Å³": 11.5, "strain energy of the fixed cell, eV": 0.06, "atoms around the guest (x y z from it, Å)": "B 0.00 0.00 -1.43; Hf 0.00 -1.93 0.50; Hf 1.67 0.96 0.50; Hf -1.67 0.96 0.50; B 0.00 0.00 2.37; B 0.00 1.91 -1.43; B -1.66 -0.96 -1.43; B 1.66 -0.96 -1.43; B 0.00 1.80 2.22; B -1.56 -0.90 2.22; B 1.56 -0.90 2.22; B -1.58 -2.72 -1.30; B 1.57 2.73 -1.30; B -1.57 2.73 -1.30; B -3.15 -0.01 -1.30; B 1.58 -2.72 -1.30; B 3.15 -0.01 -1.30"}}, "at the B vacancy": {"lone vacancy's formation energy, eV": {"r²SCAN": 2.89, "r²SCAN+rVV10": 2.96, "PBEsol": 3.05, "RPBE": 2.72}, "solution energy, with the making of the vacancy, eV": {"from O₂ gas": {"static": {"r²SCAN": 1.82, "r²SCAN+rVV10": 1.77, "PBEsol": 1.86, "RPBE": 2.15}, "with zero-point energies": {"r²SCAN": 1.87, "r²SCAN+rVV10": 1.81, "PBEsol": 1.9, "RPBE": 2.19}}, "from H₂O, leaving H₂": {"static": {"r²SCAN": 4.31, "r²SCAN+rVV10": 4.26, "PBEsol": 4.5, "RPBE": 4.51}, "with zero-point energies": {"r²SCAN": 4.1, "r²SCAN+rVV10": 4.05, "PBEsol": 4.29, "RPBE": 4.31}}}, "binding energy, eV": {"static": {"r²SCAN": 2.92, "r²SCAN+rVV10": 2.96, "PBEsol": 3.04, "RPBE": 2.85}, "with zero-point energies": {"r²SCAN": 2.96, "r²SCAN+rVV10": 3.0, "PBEsol": 3.08, "RPBE": 2.89}}, "agreement": "r²SCAN, r²SCAN+rVV10, PBEsol and RPBE put the static binding energy from 2.85 to 3.04 eV, a spread of 7% of r²SCAN's value.", "log₁₀ of the vacancies per host atom that would trap half of the guests": {"100 °C": {"r²SCAN": -40.5, "r²SCAN+rVV10": -41.0, "PBEsol": -42.2, "RPBE": -39.6}, "400 °C": {"r²SCAN": -22.8, "r²SCAN+rVV10": -23.1, "PBEsol": -23.7, "RPBE": -22.3}, "800 °C": {"r²SCAN": -14.7, "r²SCAN+rVV10": -14.8, "PBEsol": -15.2, "RPBE": -14.3}}, "in r²SCAN": {"form": "The guest lies 0.74 Å from the nearest site, which is one of B. Site with no atom of its own within 0.7 Å: B (0.7 Å from the guest).", "guest's nearest atoms' distances, Å": {"B": [1.4]}, "guest's Bader charge, e": -1.55, "guest's Bader volume, Å³": 9.2, "quanta of the guest's vibrations, meV": [39, 52, 95], "relaxation volume, Å³": 5.3, "strain energy of the fixed cell, eV": 0.01, "atoms around the guest (x y z from it, Å)": "B 0.00 1.40 0.00; Hf 1.55 0.15 1.69; Hf -1.55 0.15 1.69; Hf 1.55 0.15 -1.69; Hf -1.55 0.15 -1.69; B -1.69 -1.78 0.00; B 1.69 -1.78 0.00; B 1.59 2.07 0.00; B -1.59 2.07 0.00; Hf 0.00 -2.58 1.71; Hf 0.00 -2.58 -1.71; B -3.13 -0.77 0.00; B 3.13 -0.77 0.00; B -3.12 1.07 0.00; B 3.12 1.07 0.00; Hf 0.00 2.93 1.77; Hf 0.00 2.93 -1.77"}}, "at the Hf vacancy": {"lone vacancy's formation energy, eV": {"r²SCAN": 4.68, "r²SCAN+rVV10": 4.87, "PBEsol": 5.1, "RPBE": 4.36}, "solution energy, with the making of the vacancy, eV": {"from O₂ gas": {"static": {"r²SCAN": 4.79, "r²SCAN+rVV10": 4.86, "PBEsol": 5.05, "RPBE": 4.82}, "with zero-point energies": {"r²SCAN": 4.84, "r²SCAN+rVV10": 4.9, "PBEsol": 5.1, "RPBE": 4.88}}, "from H₂O, leaving H₂": {"static": {"r²SCAN": 7.28, "r²SCAN+rVV10": 7.34, "PBEsol": 7.69, "RPBE": 7.19}, "with zero-point energies": {"r²SCAN": 7.07, "r²SCAN+rVV10": 7.14, "PBEsol": 7.49, "RPBE": 7.0}}}, "binding energy, eV": {"static": {"r²SCAN": 1.74, "r²SCAN+rVV10": 1.78, "PBEsol": 1.91, "RPBE": 1.82}, "with zero-point energies": {"r²SCAN": 1.78, "r²SCAN+rVV10": 1.82, "PBEsol": 1.94, "RPBE": 1.85}}, "agreement": "r²SCAN, r²SCAN+rVV10, PBEsol and RPBE put the static binding energy from 1.74 to 1.91 eV, a spread of 10% of r²SCAN's value.", "log₁₀ of the vacancies per host atom that would trap half of the guests": {"100 °C": {"r²SCAN": -25.1, "r²SCAN+rVV10": -25.6, "PBEsol": -27.3, "RPBE": -26.1}, "400 °C": {"r²SCAN": -14.5, "r²SCAN+rVV10": -14.8, "PBEsol": -15.7, "RPBE": -15.0}, "800 °C": {"r²SCAN": -9.6, "r²SCAN+rVV10": -9.8, "PBEsol": -10.4, "RPBE": -9.9}}, "in r²SCAN": {"form": "The guest lies 1.37 Å from the nearest site, which is one of Hf. Site with no atom of its own within 0.7 Å: Hf (1.4 Å from the guest).", "guest's nearest atoms' distances, Å": {"B": [1.44]}, "guest's Bader charge, e": -1.39, "guest's Bader volume, Å³": 10.0, "quanta of the guest's vibrations, meV": [57, 58, 83], "relaxation volume, Å³": 2.3, "strain energy of the fixed cell, eV": 0.0, "atoms around the guest (x y z from it, Å)": "B -0.32 -0.19 1.39; Hf -0.40 -2.02 -0.36; Hf -1.95 0.67 -0.36; B -0.43 -0.25 -2.26; B -0.42 1.68 1.54; B 1.25 -1.20 1.54; B -0.42 1.56 -2.14; B 1.15 -1.14 -2.14; B -2.00 -1.16 1.43; B 1.14 2.46 1.39; B 2.70 -0.25 1.39; B -1.97 -1.14 -2.11; B 1.13 2.44 -2.07; B 2.68 -0.24 -2.07; B 2.68 1.55 1.38; Hf -0.41 3.36 -0.34; Hf 2.70 -2.03 -0.34; Hf 1.16 0.67 3.16; B -1.97 2.48 1.41; B 1.16 -2.95 1.41"}}}, "run_times": ["a perfect crystal, relaxed in r²SCAN in VASP, 4 runs (2 to 12 atoms): 81 to 417 s each on 32 vCPUs (AMD EPYC, Intel Xeon).", "a perfect crystal, relaxed in PBEsol in VASP, 3 runs (2 to 12 atoms): 150 to 209 s each on 32 vCPUs (AMD EPYC, Intel Xeon).", "a perfect crystal, relaxed in RPBE in VASP, 3 runs (2 to 12 atoms): 75 to 324 s each on 32 vCPUs (AMD EPYC, Intel Xeon).", "a perfect crystal, relaxed in r²SCAN+rVV10 in VASP, 3 runs (2 to 12 atoms): 158 to 400 s each on 32 vCPUs (AMD EPYC, Intel Xeon).", "a reference gas, relaxed in r²SCAN in VASP, with its vibrations, 3 runs (2 to 3 atoms): 197 to 478 s each on 16 vCPUs (AMD EPYC).", "a reference gas, relaxed in PBEsol in VASP, with its vibrations, 3 runs (2 to 3 atoms): 195 to 297 s each on 16 vCPUs (AMD EPYC, Intel Xeon).", "a reference gas, relaxed in RPBE in VASP, with its vibrations, 3 runs (2 to 3 atoms): 90 to 297 s each on 16 vCPUs (AMD EPYC, Intel Xeon).", "a reference gas, relaxed in r²SCAN+rVV10 in VASP, with its vibrations, 3 runs (2 to 3 atoms): 550 to 1,077 s each on 16 vCPUs (AMD EPYC).", "single points in r²SCAN and r²SCAN+rVV10 in VASP, with Bader charges by critic2, and r²SCAN's levels on the fine mesh, 8 runs (191 to 193 atoms): 2,492 to 10,131 s each on 32 vCPUs (AMD EPYC, Intel Xeon).", "a PBEsol single point in VASP, on the coarse mesh, 8 runs (191 to 193 atoms): 970 to 3,324 s each on 16 vCPUs (AMD EPYC, Intel Xeon).", "a RPBE single point in VASP, on the coarse mesh, 8 runs (191 to 193 atoms): 1,107 to 2,333 s each on 16 vCPUs (AMD EPYC).", "a search for forms and paths with the learned potential PET-OMat-S 1.0, which only proposes structures (193 atoms): 2,655 s on 8 vCPUs (Intel Xeon).", "a search for forms and paths with the learned potential PET-MAD-S 1.6, which only proposes structures (193 atoms): 6,958 s on 8 vCPUs (AMD EPYC).", "the choice of the next runs, with any further paths from the learned potential PET-OMat-S 1.0, 4 runs: 1 to 255 s each on 4 vCPUs (AMD EPYC, Intel Xeon).", "a r²SCAN single point in VASP, to screen a proposed structure, 10 runs (192 to 193 atoms): 1,047 to 4,714 s each on 16 vCPUs (AMD EPYC).", "a r²SCAN relaxation in VASP, with the guest's force constants, 5 runs (192 to 193 atoms): 2,789 to 4,725 s each on 32 vCPUs (AMD EPYC).", "a r²SCAN search for a saddle in VASP, with the guest's force constants and a descent to its ends, 3 runs (193 atoms): 7,412 to 9,339 s each on 32 vCPUs (AMD EPYC).", "PBEsol single points in VASP, with and without spin, 4 runs (192 to 193 atoms): 1,943 to 3,009 s each on 16 vCPUs (AMD EPYC, Intel Xeon).", "a search for single sites' forms with the learned potential PET-MAD-S 1.6, which only proposes structures, 2 runs (191 atoms): 711 to 998 s each on 4 vCPUs (AMD EPYC, Intel Xeon).", "a search for single sites' forms with the learned potential PET-OMat-S 1.0, which only proposes structures, 2 runs (191 atoms): 763 to 863 s each on 4 vCPUs (AMD EPYC).", "a r²SCAN relaxation in VASP, 2 runs (191 atoms): 2,466 to 2,544 s each on 32 vCPUs (AMD EPYC).", "a search for the guest's forms at a vacancy with the learned potential PET-OMat-S 1.0, which only proposes structures, 4 runs (192 atoms): 200 to 331 s each on 8 vCPUs (AMD EPYC, Intel Xeon).", "a search for the guest's forms at a vacancy with the learned potential PET-MAD-S 1.6, which only proposes structures, 2 runs (192 atoms): 573 to 691 s each on 8 vCPUs (AMD EPYC)."]}